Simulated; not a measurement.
{"film": "amorphous InGaZnO₄ of low density (4.75 g/cm³)", "defect": "an oxygen vacancy", "series": "Oxygen vacancies in amorphous InGaZnO₄ of low density (4.75 g/cm³), from site to site", "method": "Plane-wave PAW DFT in our DFT code, at the one k-point (¼, ¼, ¼) and at the film's own fixed lattice. r²SCAN found the structures, with the middle of a smooth cutoff at 330 eV in the searches and then at 540 eV. HSE06, DD-PBE0 and HISS are single points at those structures, at 510 eV. DD-PBE0 has 1/ε∞ = 0.337 of exact exchange, by the film's calculated ε∞, and HISS is a double range-separated hybrid. An even number of electrons was relaxed without spin, and then tested for a lower magnetic state in r²SCAN, but in the hybrids only at saddles with a narrow gap. \"HSE06, relaxed\" is no single point, but has each structure converged again in HSE06. At each charge DFT relaxed starting structures about the site, and for a full shell that stayed there a learned potential proposed more. The lowest form at the site was taken, which needn't be the lowest in the cell. Where hops were searched, it then settled, step by step, into any lower minimum that it reaches with its electrons kept, either over less than 0.2 eV or, if that minimum is no hop away, by a way no higher than its lowest hop. Values are for the settled form unless they say otherwise. A vacancy lies at that O site of the perfect film which is left over when all O are matched to those by the least movement, so it can move while trapped electrons stay on some of the same metals. An ionised one often settles at another site, and its main level then includes that move. Annealing, which wasn't done, would let an ionised one find lower sites and the glass close up further about it, and so raise its levels. A hop moves an O or H by over 1.5 Å to another site, or changes what an H is bonded to. It keeps any trapped electrons at every minimum and saddle on its way, and in r²SCAN has a barrier back of at least 0.15 eV. Its barrier is r²SCAN's highest saddle over the start, with no zero-point energy or correction for images. Where it has several, those within 0.1 eV of that one were tested too, and some lower ones, as where its prefactor is large. Its rate adds the waiting time over any of them that lengthens the wait by a quarter or more in some method. An untested one may still be the slowest. A rate is along that one way, and counts no time in any minimum but the start. A hop's end may fall further. A single hop may be undone, so these aren't the activation energies of diffusion. Climbing-image nudged elastic bands (NEBs) ran towards the likeliest neighbouring minima. A saddle was sought at each hump, and any that converged was relaxed down both sides, until saddles, or NEBs with no hump, joined the two ends, or a few rounds had run. The lowest hops found are given, with each sort of end in turn. Rates are from harmonic transition-state theory with quantum modes and no thermal expansion, times Skodje and Truhlar's tunnelling factor for a parabolic barrier. A prefactor is one saddle's rate divided by exp(−barrier/kT), so it includes the zero-point energy, which the barrier leaves out. Every method's rate has r²SCAN's prefactor, in which any other mode within 15 cm⁻¹ of zero counts as 15. The modes are the whole cell's, at the lower cutoff. Structures and charges are r²SCAN's. In, Ga and Zn count as bonded to O within 2.65, 2.35 and 2.5 Å, and to H within 2.45, 2.2 and 2.25. A bond to O is broken or made if it passes that by 0.15 Å on both sides. Coordinates are in Å from the O, the vacant site, the H or the middle of two H.", "film's_making": "The film is modelled by 8 cubic, periodic and stoichiometric cells of 168 atoms, with no surface and no hydrogen of their own. A learned potential cooled each from a melt, at 10 K/ps from 1,900 to 700 K, in a swollen box that it then released, which left it less dense, with wider voids. r²SCAN relaxed the cells to zero pressure, though a cube keeps a shear stress of about 1 GPa, and aged them: it put a vacancy (neutral, and +2) or a proton at each O, or a hydride beside each metal atom, relaxed, undid that and relaxed again, and kept any form that was over 0.04 eV lower with no O–O or metal–metal bond. A wider search can still find lower ones. A sputtered or ALD film isn't made so, and its structure may differ.", "known_errors": "At 34 sites r²SCAN's search was repeated with twice the effort and another seed. Of their 50 lowest barriers, 37 stayed within 0.05 eV. The rest moved by a median of 24%, and three several-fold, mostly as the defect began in another form. At the full cutoff and with opposite finite differences, 12 hops' r²SCAN prefactors moved by 0.08 of a decade (root mean square; 20%), but the harmonic approximation itself wasn't tested. Converged again in cells eight times as large, in r²SCAN at the lower cutoff, 61 barriers moved by 0.10 eV (root mean square; 12% of their mean), and most where the defect rearranges the film widely. Nine more had saddles whose filled level lay over r²SCAN's conduction edge or within 0.3 eV of it, and at least four of those ionised. Even with their electrons kept at the defect, the nine fell by 25% on average (17% in HSE06 at those structures), and two by over 75%. At the same structures, 31 r²SCAN barriers differed in VASP by 0.05 eV (root mean square; 6%). Against the RPA at the same structures, 36 barriers of defects with H were on average 12% lower in r²SCAN, and 7 to 8% in HSE06 and DD-PBE0, while HISS's scattered by 12%. For 24 of bare vacancies, the root mean square difference was 5% in HSE06 and DD-PBE0, 10% in r²SCAN and 14% in HISS. ", "lab_check": "We found no measured barrier or rate that is known to be this defect's, so these values are unchecked. Models of films' anneals and transistors' drift that were built on like calculations have missed their tests against measurements.", "cell": {"atoms": "In24 Ga24 Zn24 O96", "side_Å": 13.92, "film's_density_g/cm³": 4.75}, "site": "cell 1, site 164 (InGaZn), an O that was chosen at random, apart from its cell's others", "charges": [{"charge": "+2", "start": {"vacant_O_site_in_the_perfect_film": {"its_metals_(and_how_many_O_each_has)": "Ga at 1.85 Å (4 O), Zn at 1.89 Å (4 O), In at 2.12 Å (5 O)", "Bader_charge_e": -1.29, "electron's_potential_energy_over_the_mean_at_O_eV": 0.32}}, "search": "11 relaxations at neighbouring places, 27 NEBs and 29 saddles", "hops": [{"hop": "the vacancy moves", "saddles_on_the_way": 1, "film's_change": {"furthest_move": "O by 2.44 Å", "move_over_0.5_Å": "2 O, 3 Zn, 1 In and 1 Ga", "bonds_broken": "1 Ga–O and 1 Zn–O", "bonds_made": "1 In–O, 1 Ga–O and 1 Zn–O"}, "saddle": {"its_unstable_mode_moves_most": "Zn", "moving_O's_metals": "Zn at 1.94 Å (4 O), Zn at 1.95 Å (4 O), Zn at 2.32 Å (4 O), Zn at 2.43 Å (4 O)", "atoms_within_3.5_Å_of_the_moving_O_xyz": "O 0.00 0.00 0.00; Zn -0.57 0.53 -1.78; Zn -1.20 -1.47 0.44; Zn 0.82 2.16 -0.19; Zn 2.27 -0.10 0.84; O 0.04 -0.91 -2.86; O 0.51 2.12 -2.11; O 2.27 1.80 0.96; O -0.65 -2.22 2.17; O -1.15 -2.85 -1.06; Ga 0.29 -2.60 -2.18; Ga 0.75 -1.40 3.03", "imaginary_wavenumber_cm⁻¹": 68}, "end": {"metals_about_the_emptied_site": "GaZn3"}, "end_over_the_start_eV": {"r²SCAN": -0.53, "HSE06": -0.53, "DD-PBE0": -0.59, "HISS": -0.63, "HSE06, relaxed": -0.53}, "barrier_eV": {"r²SCAN": 0.48, "HSE06": 0.61, "DD-PBE0": 0.68, "HISS": 0.75, "HSE06, relaxed": 0.6}, "barrier's_range_across_methods": {"eV": 0.27, "percent_of_their_mean": 43}, "zero-point_change_eV": -0.05, "rates": {"100 °C": {"prefactor_THz": 21.0, "log10_of_the_rate_per_second": {"r²SCAN": 6.9, "HSE06": 5.1, "DD-PBE0": 4.1, "HISS": 3.2, "HSE06, relaxed": 5.2}, "range_in_decades": 3.7}, "250 °C": {"prefactor_THz": 17.0, "log10_of_the_rate_per_second": {"r²SCAN": 8.6, "HSE06": 7.4, "DD-PBE0": 6.7, "HISS": 6.0, "HSE06, relaxed": 7.4}, "range_in_decades": 2.6}, "400 °C": {"prefactor_THz": 16.0, "log10_of_the_rate_per_second": {"r²SCAN": 9.6, "HSE06": 8.6, "DD-PBE0": 8.1, "HISS": 7.6, "HSE06, relaxed": 8.7}, "range_in_decades": 2.0}}}, {"hop": "the vacancy moves", "saddles_on_the_way": 2, "film's_change": {"furthest_move": "O by 2.80 Å", "move_over_0.5_Å": "2 O, 2 Zn and 1 In", "bonds_broken": "2 In–O", "bonds_made": "2 In–O"}, "saddle": {"its_unstable_mode_moves_most": "O", "moving_O's_metals": "Zn at 1.82 Å (3 O), Zn at 1.91 Å (3 O), In at 2.50 Å (5 O)", "atoms_within_3.5_Å_of_the_moving_O_xyz": "O 0.00 0.00 0.00; Zn -0.01 -1.82 -0.12; Zn 1.31 0.28 1.36; In -0.74 2.34 0.47; O 0.85 2.07 1.65; O -2.10 -1.03 -1.63; O -2.34 1.62 -0.74; In -1.33 0.78 -2.59; In -3.02 -0.17 0.02; O 0.66 0.55 -3.21; In 2.10 -0.82 -2.52; O 0.09 -3.18 -1.38; O 0.74 -3.20 1.19", "imaginary_wavenumber_cm⁻¹": 96}, "end": {"metals_about_the_emptied_site": "InZn2"}, "end_over_the_start_eV": {"r²SCAN": 0.59, "HSE06": 0.86, "DD-PBE0": 0.81, "HISS": 0.81, "HSE06, relaxed": 0.86}, "barrier_eV": {"r²SCAN": 1.26, "HSE06": 1.55, "DD-PBE0": 1.55, "HISS": 1.6, "HSE06, relaxed": 1.56}, "barrier's_range_across_methods": {"eV": 0.33, "percent_of_their_mean": 22}, "zero-point_change_eV": 0.0, "rates": {"100 °C": {"prefactor_THz": 12.0, "log10_of_the_rate_per_second": {"r²SCAN": -4.0, "HSE06": -7.9, "DD-PBE0": -7.9, "HISS": -8.5, "HSE06, relaxed": -8.0}, "range_in_decades": 4.5}, "250 °C": {"prefactor_THz": 12.0, "log10_of_the_rate_per_second": {"r²SCAN": 0.9, "HSE06": -1.8, "DD-PBE0": -1.8, "HISS": -2.3, "HSE06, relaxed": -1.9}, "range_in_decades": 3.2}, "400 °C": {"prefactor_THz": 13.0, "log10_of_the_rate_per_second": {"r²SCAN": 3.6, "HSE06": 1.5, "DD-PBE0": 1.5, "HISS": 1.2, "HSE06, relaxed": 1.4}, "range_in_decades": 2.5}}}, {"hop": "the vacancy moves", "saddles_on_the_way": 1, "film's_change": {"furthest_move": "O by 2.05 Å", "move_over_0.5_Å": "11 O, 5 Ga and 4 Zn", "bonds_broken": "1 In–O, 3 Ga–O and 3 Zn–O", "bonds_made": "2 In–O, 3 Ga–O and 4 Zn–O"}, "saddle": {"its_unstable_mode_moves_most": "Ga", "moving_O's_metals": "Zn at 1.94 Å (3 O), Ga at 2.02 Å (5 O), Ga at 2.03 Å (5 O), Ga at 2.29 Å (4 O)", "atoms_within_3.5_Å_of_the_moving_O_xyz": "O 0.00 0.00 0.00; Zn 1.19 1.16 0.99; Ga 0.22 -0.43 -1.97; Ga 1.23 -1.51 0.58; Ga -2.08 0.05 0.95; O 0.12 -2.22 -1.34; O -2.39 -0.98 -0.46; O 1.57 -0.32 2.13; Ga -1.29 -2.55 -0.17; O -0.11 -2.58 1.28; O 1.52 0.90 -2.30; O -1.61 2.28 -0.79; O -1.33 -0.07 -2.87; O -1.81 -0.71 2.58; Zn -0.02 -1.41 2.94; O 1.76 2.80 0.41; O 2.83 -1.82 -0.20", "imaginary_wavenumber_cm⁻¹": 91}, "end": {"metals_about_the_emptied_site": "InGaZn2"}, "end_over_the_start_eV": {"r²SCAN": 0.4, "HSE06": 0.37, "DD-PBE0": 0.39, "HISS": 0.4, "HSE06, relaxed": 0.38}, "barrier_eV": {"r²SCAN": 1.5, "HSE06": 1.66, "DD-PBE0": 1.77, "HISS": 1.87, "HSE06, relaxed": 1.65}, "barrier's_range_across_methods": {"eV": 0.38, "percent_of_their_mean": 22}, "zero-point_change_eV": -0.08, "rates": {"100 °C": {"prefactor_THz": 490.0, "log10_of_the_rate_per_second": {"r²SCAN": -5.5, "HSE06": -7.7, "DD-PBE0": -9.2, "HISS": -10.6, "HSE06, relaxed": -7.6}, "range_in_decades": 5.1}, "250 °C": {"prefactor_THz": 390.0, "log10_of_the_rate_per_second": {"r²SCAN": 0.1, "HSE06": -1.4, "DD-PBE0": -2.5, "HISS": -3.5, "HSE06, relaxed": -1.3}, "range_in_decades": 3.6}, "400 °C": {"prefactor_THz": 350.0, "log10_of_the_rate_per_second": {"r²SCAN": 3.3, "HSE06": 2.1, "DD-PBE0": 1.3, "HISS": 0.5, "HSE06, relaxed": 2.2}, "range_in_decades": 2.8}}}]}, {"charge": "0", "start": {"vacant_O_site_in_the_perfect_film": {"its_metals_(and_how_many_O_each_has)": "Ga at 1.85 Å (4 O), Zn at 1.89 Å (4 O), In at 2.12 Å (5 O)", "Bader_charge_e": -1.29, "electron's_potential_energy_over_the_mean_at_O_eV": 0.32}, "trapped_electrons": {"of_the_highest_filled_level": "In with 4 O has 23% (and gains 0.66 e), Zn with 3 O has 21% (and gains 0.43 e)", "closest_of_those_metals": "In–Zn at 2.58 Å, against 3.34 in the perfect film"}}, "search": "12 relaxations at neighbouring places, 20 NEBs and 26 saddles", "ionising": "It can give electrons to the conduction band. In r²SCAN the lowest such way found has its top 0.49 eV over the start. That is only an upper bound, and has no rate, since the band lies well over its true edge at this k-point. That way is lower than any hop that was found at this charge, so in r²SCAN it would probably ionise first.", "hops": [{"hop": "the vacancy moves", "saddles_on_the_way": 2, "film's_change": {"furthest_move": "O by 2.32 Å", "move_over_0.5_Å": "2 O, 1 Ga, 3 In and 1 Zn", "bonds_broken": "1 In–O and 2 Ga–O", "bonds_made": "3 In–O and 2 Zn–O"}, "saddle": {"its_unstable_mode_moves_most": "O", "moving_O's_metals": "Ga at 1.86 Å (4 O), Zn at 1.98 Å (4 O), In at 2.65 Å (5 O)", "atoms_within_3.5_Å_of_the_moving_O_xyz": "O 0.00 0.00 0.00; Ga -1.39 -0.44 -1.16; Zn 1.55 -1.08 0.61; Ga -1.24 -1.33 1.86; In -0.36 2.39 -1.08; O -2.15 1.25 -1.35; Zn 2.29 0.99 -1.60; O -0.98 0.23 2.79; O -0.60 -0.95 -2.80; O 1.68 -2.48 -0.87; Zn -1.53 1.94 2.18; O -0.97 3.09 0.73; O 3.32 -0.28 -0.11; O 0.63 1.66 -2.84; Ga 0.67 -2.44 -2.41", "imaginary_wavenumber_cm⁻¹": 281}, "end": {"trapped_electrons": {"of_the_highest_filled_level": "Ga with 3 O has 13% (and gains 0.66 e), Ga with 3 O has 10% (and gains 0.55 e)", "closest_of_those_metals": "Ga–Ga at 2.52 Å, against 3.19 in the perfect film"}, "metals_about_the_emptied_site": "Ga2Zn"}, "end_over_the_start_eV": {"r²SCAN": 0.3, "HSE06": 0.48, "DD-PBE0": 0.38, "HISS": 0.32, "HSE06, relaxed": 0.47}, "barrier_eV": {"r²SCAN": 2.06, "HSE06": 2.55, "DD-PBE0": 2.87, "HISS": 3.04, "HSE06, relaxed": 2.52}, "barrier's_range_across_methods": {"eV": 0.98, "percent_of_their_mean": 37}, "zero-point_change_eV": -0.08, "rates": {"100 °C": {"prefactor_THz": 1500.0, "log10_of_the_rate_per_second": {"DD-PBE0": -23.6, "HSE06, relaxed": -18.8}, "range_in_decades": 4.8}, "250 °C": {"prefactor_THz": 1100.0, "log10_of_the_rate_per_second": {"DD-PBE0": -12.6, "HSE06, relaxed": -9.2}, "range_in_decades": 3.4}, "400 °C": {"prefactor_THz": 990.0, "log10_of_the_rate_per_second": {"DD-PBE0": -6.5, "HSE06, relaxed": -3.8}, "range_in_decades": 2.7}}, "notes": ["At the saddle, in r²SCAN, HSE06 and HISS, the highest filled level lies over the conduction edge or within 0.3 eV of it, so in a larger cell the band may take its electrons."]}]}], "note_on_the_runs": "A run of rough relaxations has up to four, with the time of all and the steps of the longest.", "run_times": ["rough r²SCAN relaxations of a search, in our DFT code, 6 runs (167 atoms): 311 to 553 s each on 8 vCPUs (AMD EPYC).", "rough r²SCAN bands, with their saddles and descents, in our DFT code, 47 runs (167 atoms): 155 to 3,042 s each on 8 vCPUs (AMD EPYC, Intel Xeon).", "r²SCAN saddle search and single point, in our DFT code, 6 runs (167 atoms): 348 to 748 s each on 8 vCPUs (AMD EPYC).", "single points in HSE06, DD-PBE0, HISS, with the search for lower states, in our DFT code, 8 runs (167 atoms): 41 to 134 s each on one H200.", "HSE06 saddle search and single point, in our DFT code, 4 runs (167 atoms): 35 to 63 s each on one H200.", "r²SCAN relaxation and single point, in our DFT code, 4 runs (167 atoms): 255 to 313 s each on 8 vCPUs (AMD EPYC).", "HSE06 relaxation and single point, in our DFT code, 4 runs (167 atoms): 23 to 32 s each on one H200.", "the whole cell's rough r²SCAN force constants, by finite differences, in our DFT code, 6 runs (167 atoms): 214 to 234 s each on one H200."]}